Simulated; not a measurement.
{"material": "I4₁md NbP(001) on P-42₁m BaTe₃(100)", "family": "metals on semiconductors and insulators", "design": {"substrate": "BaTe3", "film": "NbP", "fit": 1}, "method": "One abrupt interface between two stoichiometric slabs in vacuum, at 0 K, with the film strained to the substrate. The bulk runs that line the slabs up are on that build too, but HSE06's edges are from an earlier one, and keep the places that they have there against the middle of r²SCAN+rVV10's gap. Indices are on the axes of each space group's standard setting. Each crystal was relaxed beforehand in r²SCAN+rVV10 in VASP. The learned potential PET-MAD ranked its faces and endings, and with D3 chose the arrangement, and but for magnetic metals and some other magnets set the film's thinning and inner displacements and each slab's far face, which DFT holds as they are. On earlier builds of our DFT code (PAW, 480 eV, dipole correction), r²SCAN+rVV10 first relaxed up to 6 Å on each side of the interface, and the same atoms of each slab alone, for up to three pairs of endings. The reported pair is the one that then had the highest work of separation less the cost of its two cuts, which is the potential's less what the bare slabs gain in DFT. The (001) of NbP is cut with its metal outermost. Wherever its bare slab's outer plane isn't yet wholly of P, the method starts that slab again with its outer bilayer slid and turned over, so that each Nb lies over an atom of P in the next bilayer, and each P over one of Nb. The film is then joined to the substrate again. PET-MAD, with D3, tries 48 placings of the two relaxed slabs as rigid bodies, and r²SCAN+rVV10 relaxes the best. That cell ends 1.27 J/m² above the first, so the first is reported. In the reported joined cell, NbP's outer plane is still wholly of Nb. The other bare slab is the search's own, and may not be its lowest. Band edges are those of the unstrained bulk crystals in HSE06, plus any spin–orbit shift, lined up by the atoms' potentials in each slab's middle, and followed to the interface along any field there. The spin–orbit shifts of BaTe₃ are from r²SCAN in VASP.", "check_against_measurements": {"summary": "The barriers were compared with published measurements on 249 pairs, whatever face was measured and with a pair's two barriers related by its measured gap, and were 0.45 eV off for electrons and 0.53 for holes (root mean square), with the largest misses on wide gaps. Their differences between two substrates under one metal beat predicting none, though for electrons only narrowly without the gaps of over 5 eV, but those between two metals on one substrate didn't: they were 0.44 eV off against 0.38, though 70% of those measured at 0.2 eV or more had the right sign. The works were compared with those of 62 pairs, mostly from liquid drops on ceramics or glass and then raised by 28% (the median by which the solid metals' calculated surface energies exceed their liquids' measured surface tensions), and were 0.76 J/m² too high on average, most of all on nitrides, SiC and diamond, and their differences were worse than predicting none (1.04 against 0.54 J/m²). The dipole is unchecked. Where two metals' barriers were calculated to differ by 0.65 eV or more, the measured difference was typically a third of that, so a ranking of metals is the calculation's, and may not hold in real contacts. The 25 electron barriers that were calculated at 0.6 eV or less, with 1.5 eV or more for holes, were 0.5 eV too low on average. About a fifth of the library was added after this comparison: most of its magnets, ordered alloys and semimetals, every crystal of over 24 atoms, and those with Pr, Nd or a noble gas. Eleven electron barriers with those metals, seven of them Cr's, were then 0.77 eV off, or 0.43 without Cr on BN, which was 2.2 eV too low. Three more were stopped unfinished.", "properties": {"electron barrier": {"bar": "missed, with an error in a change of substrate of 0.63 eV, against a bar of 0.40 and 1.31 for predicting no change", "least_change_taken_as_resolved": "0.65 eV"}, "hole barrier": {"bar": "missed, with an error in a change of substrate of 0.80 eV, against a bar of 0.40 and 1.71 for predicting no change", "least_change_taken_as_resolved": "0.8 eV"}}, "failed": {"a barrier's change between two metals on one substrate": "an error of 0.44 eV, against a bar of 0.40 and 0.38 for predicting no change", "work of separation": "an error in a change of 1.04 J/m², against a bar of 0.45 and 0.54 for predicting no change"}}, "known_limit": "Against measurements of liquid metals on crystals with a gap, this method's works of separation did worse than predicting no change. They are those of ideal, clean faces, and can be many times the measured ones, above all on diamond, SiC and nitrides.", "warnings": ["Nothing tests how far the two crystals would react in time, or whether this interface could be grown. Other faces, endings or oxygen contents can give very different values."], "caution": "Some of these results are doubtful; see the notes after them.", "substrate": {"formula": "BaTe3", "space_group": "P-42_1m", "lattice_lengths_A": [7.971, 7.971, 4.426], "face": "(100)", "cells_in_the_ending": 1, "outer_planes_before_relaxing": "Te, BaTe at 1.6 Å", "on_the_relaxed_bare_face": "each element's outermost atom lies at a depth of 0.0 Å for Te and 2.0 Å for Ba", "hse06_gap_eV": 1.37, "r2scan_rvv10_gap_without_spin_orbit_coupling_eV": 1.08, "spin_orbit_coupling_included": true, "bare_ionisation_energy_eV": 5.68, "bare_electron_affinity_eV": 4.31}, "film": {"formula": "NbP", "space_group": "I4_1md", "lattice_lengths_A": [3.334, 3.334, 11.399], "face": "(001)", "cells_in_the_ending": 1, "outer_planes_before_relaxing": "Nb, P at 0.9 Å, Nb at 2.8 Å", "on_the_relaxed_bare_face": "each element's outermost atom lies at a depth of 0.0 Å for P and 0.9 Å for Nb", "note": "The lattice lengths are the unstrained crystal's, and the bare levels the strained film's.", "bare_work_function_eV": 4.6}, "fit": "10 cells of NbP(001) on 3 of BaTe₃(100), with [1-10] along [01-1], in 105.8 Å² and 172 atoms; the film is strained by −0.5% and −4.3% in the plane and +2.3% along its normal", "values": {"electron_barrier_eV": null, "hole_barrier_eV": null, "work_of_separation_J_per_m2": 1.69, "shortest_distance_across_A": 2.74, "interface_dipole_eV": null}, "standard_errors": {}, "definitions": {"electron_barrier_eV": "The substrate's conduction edge less the Fermi level.", "hole_barrier_eV": "The Fermi level less the substrate's valence edge.", "work_of_separation_J_per_m2": "The energy to part the interface into two relaxed slabs, with the film still strained.", "shortest_distance_across_A": "The shortest distance between an atom of the substrate and one of the film.", "interface_dipole_eV": "How far joining raises the film's levels against the substrate's, from where a common vacuum level puts them."}, "search": ["the learned potential PET-MAD, with D3's dispersion, relaxed 32 placings, and has a work of separation of 2.94 J/m² for this one, against its own bare slabs", "BaTe₃ ends, before relaxing and in one cell of its face, in Te, BaTe at 1.6 Å", "NbP ends, before relaxing and in one cell of its face, in Nb, P at 0.9 Å, Nb at 2.8 Å"], "other_endings": [], "bonding": "shortest distance across 2.74 Å (Nb–Te, the film's atom first); contacts within 1.17 times their covalent radii and 0.7 Å of both atoms' shortest: Nb–Te 21.7 per nm² at 2.74–3.29 Å", "structure": {"cell_A": [[4.426, 7.971, 0.0], [-8.853, 7.971, 0.0], [0.0, 0.0, 51.84]], "symbols": "Te Ba Te Te Te Ba Te Te Te Ba Te Te Te Ba Te Te Te Ba Te Te Te Ba Te Te Te Ba Te Te Te Ba Te Te Te Ba Te Te Te Ba Te Te Te Ba Te Te Te Ba Te Te Te Ba Te Te Te Ba Te Te Te Ba Te Te Te Ba Te Te Te Ba Te Te Te Ba Te Te P Nb P Nb P Nb P Nb P Nb P Nb P Nb P Nb P Nb P Nb P Nb P Nb P Nb P Nb P Nb P Nb P Nb P Nb P Nb P Nb P Nb P Nb P Nb P Nb P Nb P Nb P Nb P Nb P Nb P Nb P Nb P Nb P Nb P Nb P Nb P Nb P Nb P Nb P Nb P Nb P Nb P Nb P Nb P Nb P Nb P Nb P Nb P Nb P Nb P Nb", "substrate_atoms": 72, "positions_from_the_learned_potential_A": [[-2.25, 9.95, 6.8], [-4.42, 11.95, 8.8], [-0.5, 8.31, 8.24], [-6.6, 6.57, 9.86], [-2.2, 10.33, 10.93], [-4.43, 7.97, 12.48], [-3.89, 11.96, 12.48], [-2.23, 13.56, 14.08], [-2.2, 9.57, 14.86], [-4.43, 11.96, 16.46], [-0.54, 7.97, 16.46], [-6.62, 6.37, 18.06], [-2.23, 10.36, 18.85], [-4.43, 7.97, 20.45], [-3.89, 11.96, 20.45], [-2.23, 13.56, 22.05], [-2.2, 9.57, 22.83], [-4.43, 11.96, 24.43], [-0.54, 7.97, 24.43], [-6.49, 6.31, 26.17], [-2.31, 11.0, 27.0], [-4.44, 8.61, 28.0], [-5.06, 11.82, 30.45], [-7.0, 7.74, 30.39], [-6.67, 9.95, 6.8], [0.0, 3.97, 8.8], [-4.92, 8.31, 8.24], [2.25, 6.57, 9.86], [-6.63, 10.33, 10.93], [0.0, 0.0, 12.48], [0.54, 3.99, 12.48], [2.2, 5.59, 14.08], [-6.62, 9.57, 14.86], [-0.0, 3.99, 16.46], [-4.96, 7.97, 16.46], [2.23, 6.37, 18.06], [-6.66, 10.36, 18.85], [0.0, 0.0, 20.45], [0.54, 3.99, 20.45], [2.2, 5.59, 22.05], [-6.62, 9.57, 22.83], [-0.0, 3.99, 24.43], [-4.96, 7.97, 24.43], [2.37, 6.26, 26.14], [-6.7, 10.95, 26.98], [-0.1, 0.71, 27.78], [-0.0, 3.26, 30.48], [2.21, 7.37, 30.44], [2.18, 9.95, 6.8], [0.0, 11.95, 8.8], [3.93, 8.31, 8.24], [-2.17, 6.57, 9.86], [-2.2, 2.36, 10.93], [-0.0, 7.97, 12.48], [-3.89, 3.99, 12.48], [-2.23, 5.59, 14.08], [2.23, 9.57, 14.86], [0.0, 11.96, 16.46], [3.89, 7.97, 16.46], [-2.2, 6.37, 18.06], [-2.23, 2.38, 18.85], [-0.0, 7.97, 20.45], [-3.89, 3.99, 20.45], [-2.23, 5.59, 22.05], [2.23, 9.57, 22.83], [0.0, 11.96, 24.43], [3.89, 7.97, 24.43], [-2.06, 6.28, 26.17], [-2.32, 3.12, 27.08], [0.05, 8.61, 27.72], [-3.63, 5.56, 30.53], [-1.54, 9.52, 30.58], [-5.41, 11.94, 45.04], [-6.52, 9.95, 44.09], [3.0, 5.56, 42.13], [1.89, 3.57, 41.12], [-4.31, 13.94, 39.23], [-5.42, 11.94, 38.24], [-3.88, 12.35, 36.31], [-4.98, 10.34, 35.29], [-5.42, 11.96, 33.45], [-6.62, 10.0, 32.34], [-1.43, 9.55, 45.04], [-2.53, 7.56, 44.09], [-1.87, 11.14, 42.13], [-2.98, 9.15, 41.12], [-0.32, 11.55, 39.23], [-1.43, 9.55, 38.24], [0.1, 9.93, 36.32], [-0.98, 7.92, 35.32], [-1.44, 9.55, 33.55], [-2.55, 7.55, 32.54], [-4.53, 8.75, 45.04], [-5.63, 6.76, 44.09], [-4.97, 10.35, 42.13], [-6.08, 8.36, 41.12], [-3.42, 10.75, 39.23], [-4.53, 8.75, 38.24], [-2.98, 9.17, 36.31], [-4.09, 7.2, 35.33], [-4.57, 8.76, 33.36], [-5.57, 6.72, 32.51], [-7.62, 7.96, 45.04], [-4.3, 13.93, 44.09], [0.78, 1.58, 42.13], [4.1, 7.56, 41.12], [-6.52, 9.95, 39.23], [-7.63, 7.96, 38.24], [-6.09, 8.35, 36.31], [-2.76, 14.33, 35.28], [-7.65, 7.98, 33.43], [-4.38, 13.97, 32.38], [-0.54, 6.36, 45.04], [-1.65, 4.37, 44.09], [-0.99, 7.96, 42.13], [-2.09, 5.96, 41.12], [0.56, 8.36, 39.23], [-0.55, 6.36, 38.24], [1.01, 6.76, 36.31], [-0.1, 4.78, 35.29], [-0.52, 6.35, 33.34], [-1.69, 4.39, 32.51], [-3.64, 5.56, 45.04], [-0.32, 11.54, 44.09], [-4.08, 7.16, 42.13], [-5.19, 5.17, 41.12], [-2.54, 7.56, 39.23], [-3.65, 5.57, 38.24], [-2.1, 5.94, 36.32], [-3.2, 3.93, 35.32], [-3.64, 5.55, 33.55], [-0.33, 11.54, 32.52], [-2.31, 12.74, 45.04], [-3.42, 10.74, 44.09], [-2.76, 14.33, 42.13], [-3.86, 12.34, 41.12], [-5.64, 6.76, 39.23], [-2.32, 12.74, 38.24], [-5.19, 5.19, 36.31], [-1.88, 11.19, 35.32], [-2.35, 12.75, 33.35], [-3.41, 10.73, 32.51], [0.34, 3.17, 45.04], [-0.76, 1.18, 44.09], [-0.1, 4.77, 42.13], [-1.21, 2.78, 41.12], [1.45, 5.17, 39.23], [0.34, 3.17, 38.24], [1.88, 3.57, 36.31], [0.78, 1.58, 35.32], [0.33, 3.17, 33.47], [-0.76, 1.18, 32.44], [1.67, 10.35, 45.04], [0.57, 8.35, 44.09], [-3.2, 3.97, 42.13], [0.12, 9.95, 41.12], [-1.65, 4.37, 39.23], [1.67, 10.35, 38.24], [-1.2, 2.78, 36.31], [2.1, 8.77, 35.29], [1.67, 10.34, 33.37], [0.51, 8.39, 32.5], [2.56, 7.16, 45.04], [1.45, 5.17, 44.09], [2.11, 8.75, 42.13], [1.01, 6.76, 41.12], [-0.77, 1.18, 39.23], [2.55, 7.16, 38.24], [4.1, 7.56, 36.31], [2.99, 5.56, 35.31], [2.54, 7.14, 33.46], [1.53, 5.11, 32.36]], "relaxed_positions_A": [[-2.25, 9.95, 6.8], [-4.42, 11.95, 8.8], [-0.5, 8.31, 8.24], [-6.6, 6.57, 9.86], [-2.2, 10.33, 10.93], [-4.43, 7.97, 12.48], [-3.89, 11.96, 12.48], [-2.23, 13.56, 14.08], [-2.2, 9.57, 14.86], [-4.43, 11.96, 16.46], [-0.54, 7.97, 16.46], [-6.62, 6.37, 18.06], [-2.23, 10.36, 18.85], [-4.43, 7.97, 20.45], [-3.89, 11.96, 20.45], [-2.23, 13.56, 22.05], [-2.2, 9.57, 22.83], [-4.43, 11.96, 24.43], [-0.54, 7.97, 24.43], [-6.53, 6.35, 26.17], [-2.27, 10.99, 27.02], [-4.43, 8.58, 27.96], [-5.02, 11.77, 30.41], [-6.96, 7.64, 30.34], [-6.67, 9.95, 6.8], [0.0, 3.97, 8.8], [-4.92, 8.31, 8.24], [2.25, 6.57, 9.86], [-6.63, 10.33, 10.93], [0.0, 0.0, 12.48], [0.54, 3.99, 12.48], [2.2, 5.59, 14.08], [-6.62, 9.57, 14.86], [0.0, 3.99, 16.46], [-4.96, 7.97, 16.46], [2.23, 6.37, 18.06], [-6.66, 10.36, 18.85], [0.0, 0.0, 20.45], [0.54, 3.99, 20.45], [2.2, 5.59, 22.05], [-6.62, 9.57, 22.83], [0.0, 3.99, 24.43], [-4.96, 7.97, 24.43], [2.33, 6.29, 26.12], [-6.67, 10.9, 26.96], [-0.1, 0.7, 27.77], [0.04, 3.25, 30.49], [2.3, 7.36, 30.48], [2.18, 9.95, 6.8], [0.0, 11.95, 8.8], [3.93, 8.31, 8.24], [-2.17, 6.57, 9.86], [-2.2, 2.36, 10.93], [0.0, 7.97, 12.48], [-3.89, 3.99, 12.48], [-2.23, 5.59, 14.08], [2.23, 9.57, 14.86], [0.0, 11.96, 16.46], [3.89, 7.97, 16.46], [-2.2, 6.37, 18.06], [-2.23, 2.38, 18.85], [0.0, 7.97, 20.45], [-3.89, 3.99, 20.45], [-2.23, 5.59, 22.05], [2.23, 9.57, 22.83], [0.0, 11.96, 24.43], [3.89, 7.97, 24.43], [-2.12, 6.34, 26.17], [-2.31, 3.14, 27.15], [0.06, 8.59, 27.73], [-3.62, 5.55, 30.56], [-1.5, 9.53, 30.6], [-5.44, 11.94, 45.11], [-6.54, 9.95, 44.16], [2.97, 5.56, 42.21], [1.87, 3.57, 41.2], [-4.33, 13.94, 39.3], [-5.44, 11.94, 38.31], [-3.89, 12.35, 36.37], [-5.0, 10.35, 35.35], [-5.42, 11.96, 33.46], [-6.64, 10.01, 32.32], [-1.45, 9.55, 45.11], [-2.56, 7.56, 44.16], [-1.9, 11.14, 42.21], [-3.0, 9.15, 41.2], [-0.35, 11.54, 39.3], [-1.46, 9.55, 38.31], [0.08, 9.94, 36.38], [-1.01, 7.94, 35.38], [-1.45, 9.56, 33.55], [-2.57, 7.55, 32.52], [-4.55, 8.75, 45.11], [-5.65, 6.76, 44.16], [-5.0, 10.35, 42.21], [-6.1, 8.35, 41.2], [-3.45, 10.75, 39.3], [-4.56, 8.75, 38.31], [-3.01, 9.16, 36.38], [-4.12, 7.18, 35.39], [-4.58, 8.76, 33.42], [-5.59, 6.71, 32.52], [-7.65, 7.95, 45.11], [-4.33, 13.93, 44.16], [0.76, 1.58, 42.21], [4.08, 7.56, 41.2], [-6.55, 9.95, 39.3], [-7.65, 7.96, 38.31], [-6.11, 8.36, 36.37], [-2.79, 14.34, 35.34], [-7.66, 7.99, 33.43], [-4.43, 14.0, 32.32], [-0.57, 6.36, 45.11], [-1.67, 4.37, 44.16], [-1.01, 7.95, 42.21], [-2.12, 5.96, 41.2], [0.54, 8.36, 39.3], [-0.57, 6.36, 38.31], [0.98, 6.76, 36.38], [-0.12, 4.77, 35.36], [-0.55, 6.36, 33.42], [-1.69, 4.37, 32.53], [-3.67, 5.56, 45.11], [-0.34, 11.54, 44.16], [-4.11, 7.16, 42.21], [-5.22, 5.17, 41.2], [-2.56, 7.56, 39.3], [-3.67, 5.57, 38.31], [-2.12, 5.96, 36.38], [-3.23, 3.95, 35.4], [-3.65, 5.55, 33.56], [-0.35, 11.55, 32.49], [-2.34, 12.74, 45.11], [-3.44, 10.74, 44.16], [-2.78, 14.33, 42.21], [-3.89, 12.34, 41.2], [-5.66, 6.76, 39.3], [-2.34, 12.74, 38.31], [-5.22, 5.18, 36.38], [-1.91, 11.17, 35.38], [-2.36, 12.74, 33.41], [-3.43, 10.72, 32.51], [0.32, 3.17, 45.11], [-0.79, 1.18, 44.16], [-0.13, 4.77, 42.21], [-1.23, 2.77, 41.2], [1.42, 5.17, 39.3], [0.31, 3.17, 38.31], [1.87, 3.57, 36.38], [0.76, 1.58, 35.36], [0.33, 3.18, 33.5], [-0.8, 1.2, 32.48], [1.65, 10.35, 45.11], [0.54, 8.35, 44.16], [-3.22, 3.97, 42.21], [0.1, 9.95, 41.2], [-1.68, 4.37, 39.3], [1.64, 10.35, 38.31], [-1.23, 2.77, 36.38], [2.08, 8.76, 35.37], [1.64, 10.35, 33.46], [0.51, 8.38, 32.51], [2.53, 7.16, 45.11], [1.43, 5.16, 44.16], [2.09, 8.75, 42.21], [0.98, 6.76, 41.2], [-0.79, 1.18, 39.3], [2.53, 7.16, 38.31], [4.08, 7.56, 36.37], [2.97, 5.56, 35.37], [2.5, 7.14, 33.49], [1.51, 5.11, 32.35]], "largest_force_eV_per_A": 0.051}, "notes_on_the_results": {"warnings": ["The joined cell has rearranged, moving an atom of Te in BaTe₃ by 4.1 Å, and another search could end elsewhere.", "The crystals have begun to react or mix, and the values include that. These atoms have lost at least half of their shortest bonds to their own crystal, and are bonded to the other: 6 Te of BaTe₃ (from Te to Nb).", "In the joined cell, through much of the slab of BaTe₃, some distances between neighbours have changed by about 0.4 Å beyond any strain, so it may no longer have the structure that is named.", "Alone, the slab of NbP has rearranged, moving an atom of Nb by 2.0 Å. Its bare levels are that slab's, and the work is measured against it.", "The new slab is one more start, and not a search of the face's reconstructions, and the second joined cell is one more placing. A lower joined cell would have a higher work, and could have another line-up and dipole. The comparison with measurements had each search's own bare slabs and joined cell, so it doesn't test a work that is found this way."], "why_null": "Values of electron_barrier_eV, hole_barrier_eV and interface_dipole_eV that aren't known to be sound are left out."}, "run_times": ["structure search with the learned potential PET-MAD and D3 (172 atoms): 233 s on 16 vCPUs (Intel Xeon).", "r²SCAN+rVV10 potentials and edges of a bulk crystal in our DFT code (8 atoms): 6 s on 16 vCPUs (AMD EPYC).", "HSE06 band edges of a bulk crystal in our DFT code (8 atoms): 32 s on 16 vCPUs (Intel Xeon).", "r²SCAN+rVV10 relaxation of a slab in our DFT code, 3 runs (72 to 172 atoms): 119 to 564 s each on 16 vCPUs (AMD EPYC, Intel Xeon).", "r²SCAN+rVV10 single point of a slab in our DFT code (172 atoms): 300 s on 60 vCPUs (AMD EPYC).", "r²SCAN+rVV10 single point of a slab in our DFT code, 2 runs (72 to 100 atoms): 79 to 228 s each on 16 vCPUs (AMD EPYC).", "r²SCAN+rVV10 single point of a slab in our DFT code, 2 runs (172 atoms): 271 to 821 s each on 16 vCPUs (AMD EPYC, Intel Xeon).", "r²SCAN+rVV10 single point of a slab in our DFT code, 3 runs (72 to 100 atoms): 87 to 167 s each on 8 vCPUs (AMD EPYC, Intel Xeon).", "potentials and band edges of a bulk crystal in our DFT code, in r²SCAN+rVV10 (8 atoms): 4 s on 16 vCPUs (AMD EPYC).", "r²SCAN+rVV10 relaxation of a slab in our DFT code (100 atoms): 153 s on 8 vCPUs (AMD EPYC).", "search of a film's placings with the learned potential PET-MAD and D3 (172 atoms): 72 s on 16 vCPUs (Intel Xeon).", "r²SCAN+rVV10 relaxation of a slab in our DFT code (172 atoms): 471 s on 16 vCPUs (AMD EPYC).", "HSE06 band edges of BaTe₃, at listed points and over the zone, in our DFT code (8 atoms): 19 s on 16 vCPUs (AMD EPYC)."]}